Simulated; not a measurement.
{"film": "amorphous Ga–Sn oxide (Ga:Sn = 1:1)", "atoms_in_a_cell": {"Ga": 28, "Sn": 28, "O": 98}, "method": "Plane-wave PAW calculations in our DFT code, on periodic amorphous cells of 52 to 72 metal atoms, which a learned potential quenched and r²SCAN relaxed. The other methods are single points there, and the nuclei are at rest. DD-PBE0 has 1/ε∞ of exact exchange, and HISS is a double range-separated hybrid. DD-RSH-CAM has Thomas and Fermi's range here, counting any filled outer d shells, which isn't fitted to ε(q) as the published method's is. In the gaps that share is 0.279 and that range 1.29 Å⁻¹, while for ε∞ DD-PBE0's share is 1.11 over r²SCAN's ε∞ of the cell. The structures are from the one k-point (¼, ¼, ¼), and the levels and masses from a 2×2×2 mesh that includes Γ. Permittivities are by perturbation theory, with the field on a shifted 2×2×2 mesh in r²SCAN, and at that one k-point in DD-PBE0, which lowered a hybrid's ε∞ by 1% in a cell of InGaZnO₄. The middle of the smooth cutoff is at 540 eV, or 510 in the hybrids and 570 in TASK, and the ageing's trials were at 330.", "film's_making": "The film is modelled by 6 cubic and periodic cells of 154 atoms, with no surface and no hydrogen of their own. They're fully oxidised (Ga at +3, Sn at +4), so no cation dopes them, and they have no carriers. A learned potential cooled each from a melt, at 30 K/ps from 1,900 to 700 K, at no pressure. Its cations began mixed at random, and cells so small can't show whether they would separate. r²SCAN relaxed the cells to zero pressure, though a cube keeps a shear stress, mostly of 1 to 2 GPa, and aged them: it put a vacancy (neutral, and +2) or a proton at each O, or a hydride beside each metal atom, relaxed, undid that and relaxed again, and kept forms that were over 0.04 eV lower with no O–O or metal–metal bond. A wider search can still find lower ones. A sputtered or ALD film isn't made so, and its structure may differ.", "definitions": "The gap is from the highest filled level to the lowest empty one. The former is a localised tail state, so it isn't a Tauc gap. An edge's zero is the electrostatic potential within 0.5 Å of the O nuclei, less the free atom's, as a mean. It depends on the PAW datasets, so only changes between films in one method mean anything. Those aren't band offsets, since the zero moves with O's neighbours, as a core level does. The mass is the mean of three at the conduction band's minimum, with no carriers. The ions' part is harmonic and at fixed strain, and one soft mode can raise it greatly, so a film's is its cells' median. A metal atom is bonded to each O within 2.4 Å for Ga and 2.6 Å for Sn. The number of atoms that a state is spread over is the inverse of the sum of their shares' squares. Bragg strength is the mean of the three largest |⟨exp(ik·r)⟩|², and crystal-like atoms are counted by Steinhardt's q₆, each for the more ordered of the cations and the anions. A cell that passed 0.35 or 25% was dropped.", "known_errors": "The following tests are of the same methods in amorphous In–Ga–Zn oxides, and not in this film. In one cell of InGaZnO₄, Γ alone gave gaps within 0.05 eV (1.1%) of this mesh's in r²SCAN, TASK, HSE06, PBE0, DD-RSH-CAM and G₀W₀, and finer meshes raised r²SCAN's ε∞ by 0.4%. G₀W₀'s gap there, at Γ, was 21% wider from HSE06 than from r²SCAN. Before any ageing, eight cells of InGaZnO₄ that were three times as large had mean gaps at Γ 11 ± 4% narrower in r²SCAN and 7 ± 2% in HSE06 than eight of 168 atoms (with standard errors). So the gap isn't converged in size, probably since a larger cell holds a deeper tail state. In r²SCAN those cells were 1.3 ± 0.8% denser, and their mean bonds 0.1 to 0.2% longer. For ten cells drawn at random across the films, r²SCAN in VASP (at 600 eV, with its own PAW datasets) gave gaps at Γ 1.2 to 2.7% narrower than our DFT code's, and pressures of 0.8 to 1.1 GPa, which our DFT code's stiffnesses turn into 0.8 to 1.2% more volume. With harder datasets, at 750 eV and Γ alone, one of them had −0.6 GPa.", "lab_check": "Measured amorphous oxides with Sn, Si or Mg were compared with the nearest of our films, or with a mean of two. Films with W, Al, Hf or any other added cation weren't checked, nor were any masses, edges or permittivities. Four densities, of In–Si and In–Sn oxides, were 7.2% off in r²SCAN (root mean square), and their changes by 60% of the measured ones, which misses our bars of 5 and 50%. In–Si's three were 5 to 9% too high and In–Sn's 4% too low, but they were measured in different ways. With no bar set, ours were 16 and 21% denser than an ALD Sn–Zn oxide and SnO₂ from solution. The peaks of nine In–O, Sn–O and Zn–O bond lengths were 0.8% off (root mean square), within our bar of 2%. Against six measured gaps of oxides with Sn or Mg, HSE06's were 17 to 45% too narrow (31% on average), which misses our bar of 15%, r²SCAN's 63% and TASK's 36%, while DD-RSH-CAM's were on average 18% too wide. HISS's and DD-PBE0's were 12 and 15% off, either way (root mean squares). No method gave the changes from film to film better than guessing none, though the papers' ways of reading a gap differ by about as much as their films do. A measured gap is an extrapolated onset, which leaves out the tail states that set these.", "cell": 2, "structure_in_r²SCAN": {"cube's_side_Å": 12.4645, "positions_Å": ["Ga 9.029 5.173 1.323", "Ga 5.499 9.718 2.669", "Ga 10.540 12.093 8.703", "Ga 9.909 8.465 11.986", "Ga 8.780 6.988 6.158", "Ga 5.601 6.889 7.328", "Ga 9.581 8.949 8.745", "Ga 7.302 3.498 3.524", "Ga 9.886 1.914 11.031", "Ga 4.822 11.051 5.787", "Ga 1.502 9.983 5.318", "Ga 2.697 1.090 6.348", "Ga 9.609 1.823 3.993", "Ga 8.421 11.299 10.807", "Ga 3.155 1.782 11.110", "Ga 7.714 10.637 7.212", "Ga 5.183 1.382 1.065", "Ga 8.158 1.675 8.201", "Ga 2.953 10.549 8.124", "Ga 8.105 9.964 1.326", "Ga 0.540 1.154 4.286", "Ga 5.461 8.209 0.021", "Ga 9.741 4.316 8.050", "Ga 5.619 1.696 5.891", "Ga 6.926 8.670 4.872", "Ga 0.789 4.853 7.122", "Ga 6.480 4.125 7.926", "Ga 2.619 10.081 1.949", "Sn 5.650 4.761 0.703", "Sn 5.554 0.024 8.962", "Sn 4.054 0.046 3.307", "Sn 6.903 3.105 10.743", "Sn 6.007 9.311 9.747", "Sn 2.644 2.789 1.949", "Sn 1.207 0.172 9.371", "Sn 10.582 5.019 4.494", "Sn 10.755 5.182 11.295", "Sn 7.416 12.291 3.352", "Sn 2.534 7.269 6.813", "Sn 4.206 4.316 5.172", "Sn 11.526 2.033 6.834", "Sn 3.584 4.601 9.306", "Sn 7.887 6.386 10.329", "Sn 4.167 7.016 2.925", "Sn 10.594 11.257 5.323", "Sn 1.258 5.232 4.010", "Sn 3.186 7.793 9.966", "Sn 10.185 0.242 0.967", "Sn 2.127 5.081 12.150", "Sn 0.368 3.239 9.710", "Sn 12.218 10.349 2.574", "Sn 0.371 8.020 0.306", "Sn 0.241 9.675 10.057", "Sn 11.855 8.082 6.647", "Sn 10.141 7.986 3.187", "Sn 11.861 2.947 1.515", "O 1.519 10.111 3.513", "O 4.449 10.637 3.949", "O 7.808 1.774 3.078", "O 8.645 11.720 1.814", "O 6.998 7.348 6.237", "O 10.542 9.950 3.703", "O 7.304 4.542 1.927", "O 5.705 8.122 3.620", "O 7.233 10.248 3.346", "O 10.970 0.046 6.948", "O 1.332 1.612 10.718", "O 6.301 9.542 0.991", "O 11.749 3.958 7.892", "O 8.635 7.989 4.545", "O 0.443 4.932 10.873", "O 2.932 3.599 10.901", "O 3.917 8.796 1.886", "O 9.702 5.500 9.536", "O 2.142 12.315 7.665", "O 11.991 11.616 9.749", "O 11.875 8.325 2.151", "O 9.459 10.757 9.340", "O 5.878 2.763 0.091", "O 2.547 0.414 4.598", "O 1.255 8.168 5.612", "O 3.084 10.366 6.233", "O 4.754 10.631 8.636", "O 11.267 1.661 12.416", "O 9.940 7.774 7.315", "O 11.608 9.014 8.567", "O 1.376 8.176 10.847", "O 9.147 0.255 11.723", "O 6.722 7.890 11.103", "O 3.897 2.529 6.129", "O 7.576 9.220 8.439", "O 11.578 9.364 11.672", "O 9.480 5.269 6.319", "O 1.198 3.593 0.755", "O 11.618 11.461 1.134", "O 3.108 11.785 1.762", "O 8.877 5.939 12.102", "O 11.216 6.941 12.157", "O 9.582 1.071 9.323", "O 12.093 12.007 4.097", "O 12.182 10.055 6.022", "O 3.864 0.740 9.825", "O 3.679 4.417 1.033", "O 9.344 10.302 6.529", "O 4.699 0.197 6.902", "O 6.971 5.952 8.552", "O 2.588 3.778 3.740", "O 8.594 3.018 11.694", "O 9.188 8.443 1.440", "O 1.956 10.811 9.811", "O 5.959 3.254 4.718", "O 0.888 1.862 2.593", "O 9.091 0.086 4.600", "O 5.274 3.610 9.323", "O 6.605 11.161 10.382", "O 5.139 5.001 6.931", "O 3.512 6.032 10.954", "O 4.313 7.497 6.094", "O 7.312 12.332 7.787", "O 1.180 9.747 0.932", "O 11.256 2.114 4.840", "O 9.613 2.612 7.181", "O 10.586 4.303 0.703", "O 8.757 9.996 12.033", "O 6.466 5.033 11.334", "O 9.670 6.001 2.864", "O 12.387 4.736 5.453", "O 0.550 6.642 7.516", "O 2.993 6.276 8.516", "O 9.271 7.943 10.279", "O 4.361 8.976 11.169", "O 5.824 12.384 1.945", "O 6.801 1.356 9.811", "O 3.434 1.552 0.398", "O 11.134 7.072 4.833", "O 6.386 10.112 5.993", "O 2.367 8.763 8.319", "O 9.111 3.666 4.098", "O 12.061 4.514 2.995", "O 2.399 5.291 5.899", "O 0.974 1.840 6.017", "O 5.226 6.691 1.089", "O 5.795 0.288 4.630", "O 6.758 2.413 7.117", "O 1.622 6.586 0.793", "O 10.456 1.711 2.347", "O 4.917 5.361 3.637", "O 1.861 3.837 8.400", "O 4.342 1.987 2.700", "O 4.989 7.845 8.848", "O 8.016 3.557 8.951", "O 10.952 3.337 10.379", "O 12.399 1.569 8.616", "O 2.265 6.812 3.434"], "greatest_shear_stress_from_being_held_cubic_GPa": 2.6}, "network_in_r²SCAN": {"percent_of_atoms_by_their_number_of_bonds": {"Ga": {"4": 39, "5": 57, "6": 4}, "Sn": {"5": 25, "6": 75}, "O": {"2": 9, "3": 85, "4": 6}}, "bonds'_quartiles_Å": {"Ga–O": [1.861, 1.896, 1.936], "Sn–O": [2.025, 2.064, 2.122]}, "percent_of_linked_polyhedra_that_share": {"a corner": 76, "an edge": 24, "a face": 0}, "radius_of_a_cell's_widest_void_to_the_nuclei_Å": 2.6, "Bragg_strength": 0.15, "percent_of_crystal-like_atoms": 0, "mean_Bader_charges_e": {"Ga": 1.98, "Sn": 2.56, "O": -1.3}}, "edge_states_in_HSE06": {"highest_filled": {"atoms_that_it_is_spread_over": 5, "percent_on": {"Ga": 2, "Sn": 2, "O": 96}}, "lowest_empty": {"atoms_that_it_is_spread_over": 116, "percent_on": {"Ga": 16, "Sn": 29, "O": 55}}}, "warnings_on_these_values": ["DD-PBE0's ε∞: coarse_field_mesh"], "values": {"gap, in eV": {"r²SCAN": 1.68, "TASK": 2.6, "HSE06": 2.73, "HISS": 3.74, "DD-PBE0": 3.73, "DD-RSH-CAM": 4.49}, "valence edge against a reference at the O atoms, in eV": {"r²SCAN": -10.28, "TASK": -10.81, "HSE06": -11.05, "HISS": -12.12, "DD-PBE0": -11.68, "DD-RSH-CAM": -12.42}, "conduction edge against a reference at the O atoms, in eV": {"r²SCAN": -8.6, "TASK": -8.21, "HSE06": -8.31, "HISS": -8.38, "DD-PBE0": -7.94, "DD-RSH-CAM": -7.93}, "electron's effective mass, in m₀": {"r²SCAN": 0.264, "TASK": 0.326, "HSE06": 0.28}, "optical permittivity ε∞": {"r²SCAN": 3.9, "DD-PBE0": 3.54}, "ions' part of the static permittivity": {"r²SCAN": 8.1}, "density, in g/cm³": {"r²SCAN": 5.87}, "mean Ga–O bond, in Å": {"r²SCAN": 1.917}, "mean Sn–O bond, in Å": {"r²SCAN": 2.075}, "mean number of bonds of Ga": {"r²SCAN": 4.64}, "mean number of bonds of Sn": {"r²SCAN": 5.75}, "mean number of bonds of O": {"r²SCAN": 2.97}}, "ageing_in_r²SCAN": {"trials": 652, "distinct_lower_forms_found,_summed_over_their_rounds": 2, "lower_forms_taken": 2, "each_cell's_fall_in_energy_eV": [0.29], "like_trials_afterwards_at_random_sites": 24, "falls_of_over_0.04_eV_in_those": []}, "note_on_the_runs": "A run of the ageing, or of its test, holds up to about 50 relaxations, of which only the longest gives the steps and atoms below. A figure in a warning there is one run's.", "run_times": ["anneals by molecular dynamics, and relaxations with a learned potential, and not DFT, 3 runs (154 atoms): 132 to 997 s each on one shared H100.", "r²SCAN relaxation of the atoms and the volume, in our DFT code, 3 runs (154 atoms): 40 to 73 s each on 16 vCPUs (AMD EPYC).", "rough r²SCAN relaxations that age the cell, in our DFT code, 218 runs (153 to 155 atoms): 168 to 1,656 s each on 8 vCPUs (AMD EPYC, Intel Xeon).", "r²SCAN relaxations of the ageing's lower forms, in our DFT code, 2 runs (154 atoms): 71 to 84 s each on 16 vCPUs (AMD EPYC, Intel Xeon).", "permittivities by perturbation theory, in r²SCAN and then DD-PBE0, in our DFT code (154 atoms): 75 s on one H100.", "single points in r²SCAN, TASK, HSE06, HISS, DD-PBE0, DD-RSH-CAM, with the search for lower states, in our DFT code (154 atoms): 147 s on one H100.", "effective masses by perturbation theory, in r²SCAN, TASK and HSE06, in our DFT code (154 atoms): 20 s on one H100.", "r²SCAN relaxations that test the cell's ageing, in our DFT code (153 atoms): 4,886 s on 16 vCPUs (Intel Xeon)."]}